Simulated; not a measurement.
{"formula": "La2YSi2", "space_group": "P4/mbm", "property": "a calculation that gave no result", "of": {"calculation": "the spins' linear response", "settings": {"transition": "Curie", "functional": "r2SCAN"}}, "method": {"name": "the spins' linear response, for the crystal as relaxed in r²SCAN", "program": "dft"}, "caution": "The crystal's structure or ground state is in some doubt; see the notes after the results.", "structure": {"cell": {"a": 7.717, "c": 4.545}, "sites": [["La", "4g", 0.1766, 0.6766, 0], ["Y", "2b", 0, 0, 0.5], ["Si", "4h", 0.3867, 0.8867, 0.5]], "relaxed_in": "r²SCAN", "starting_structure": "a guess, made by putting other elements into another crystal's structure, and relaxing or resizing it with learned potentials"}, "ground_state": {"method": "r²SCAN", "program": "dft", "energy_above_hull_meV_per_atom": 0, "magnetic_order": "ferromagnetic", "kind_of_order_is_decided_in_this_method": false}, "notes_on_the_results": {"notes": ["The calculation in r²SCAN gave no ordering temperature. In this calculation the moments die, so there is nothing to couple.", "The remaining notes are on the crystal's structure and ground state.", "The magnetic order is undecided, since the lowest states are too close to rank with confidence. DFT often gives a metal weak moments that the real one lacks, so this one's may not be real."]}, "run_times": {"this_calculation": ["r²SCAN single point (10 atoms, 54 k-points, spin-polarised, light settings): 23 s on 4 vCPUs (Intel Xeon)."]}}